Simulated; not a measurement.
{"formula": "SnB5O7F3", "space_group": "Cmc2_1", "property": "dielectric response", "method": {"name": "r²SCAN perturbation theory, at 0 K", "program": "dft", "known_error": "In our tests against measurements, in r²SCAN, electronic permittivities of main-group and closed-shell compounds were typically 4% too high (65 crystals)."}, "notes": ["The indices and the reflectance, at normal incidence, hold well below the gap and above the vibrations, and the polarisability is by Clausius and Mossotti's relation. A single permittivity is a mean over directions, and the single index and the reflectance follow from the mean electronic permittivity. The principal indices are listed lowest first, and the birefringence is their spread.", "Tensors have x along a and y in the plane of a and b, and a Born tensor is that of the atom at its site's listed position, with a row for each direction of the field. An element's sites are numbered in the structure's order.", "The listed frequencies are harmonic, at Γ and transverse, with each degenerate set given once. Stability away from Γ wasn't calculated.", "The values leave out spin–orbit coupling.", "The remaining notes are on the crystal's structure and ground state.", "The gap in r²SCAN is typically 20 to 30% too narrow, by our tests.", "With spin–orbit coupling a gap in r²SCAN is usually too narrow, so it needn't be nearer the real one than the gap without."], "caution": "Some of these results are doubtful; see the notes after them.", "values": {"static_permittivity": null, "electronic_permittivity": 2.75, "ionic_permittivity": null, "refractive_index": 1.66, "principal_refractive_indices": [1.571, 1.686, 1.712], "birefringence": 0.141, "reflectance_below_the_gap": 0.061, "electronic_polarisability_Å3_per_formula_unit": 15.4, "static_permittivity_tensor": null, "electronic_permittivity_tensor": [[2.93, 0, 0], [0, 2.47, 0], [0, 0, 2.84]], "born_charges_e": [{"site": "Sn", "mean": 3.54, "tensor": [[4.0, 0, 0], [0, 2.94, 0.03], [0, -0.05, 3.68]]}, {"site": "B1", "mean": 2.51, "tensor": [[2.37, 0, 0], [0, 2.53, -0.54], [0, 0.09, 2.64]]}, {"site": "B2", "mean": 2.7, "tensor": [[2.62, -0.22, -0.01], [-0.04, 2.56, 0.2], [0.02, -0.26, 2.92]]}, {"site": "B3", "mean": 2.16, "tensor": [[3.0, 0.49, -0.11], [0.16, 1.25, 0.58], [0.07, 0.93, 2.23]]}, {"site": "O1", "mean": -1.77, "tensor": [[-2.34, 0, 0], [0, -1.44, -0.52], [0, -0.54, -1.54]]}, {"site": "O2", "mean": -1.75, "tensor": [[-2.54, -0.31, -0.26], [-0.3, -0.82, 0.09], [-0.3, -0.12, -1.89]]}, {"site": "O3", "mean": -1.73, "tensor": [[-1.86, 0.13, -0.33], [0.13, -0.91, 0.47], [-0.24, 0.67, -2.42]]}, {"site": "O4", "mean": -1.78, "tensor": [[-2.25, 0.17, 0.27], [0.26, -0.97, -0.52], [0.26, -0.63, -2.11]]}, {"site": "F1", "mean": -1.24, "tensor": [[-0.52, 0, 0], [0, -2.38, 0.72], [0, 0.59, -0.82]]}, {"site": "F2", "mean": -1.12, "tensor": [[-0.72, -0.33, -0.08], [-0.18, -1.94, 0.07], [-0.07, -0.05, -0.72]]}], "infrared_active_frequencies_cm-1": [41, 67, 80, 88, 88, 90, 101, 118, 126, 138, 140, 152, 167, 208, 228, 274, 277, 289, 296, 299, 324, 326, 341, 378, 399, 404, 431, 458, 490, 491, 498, 532, 547, 550, 587, 588, 596, 600, 634, 661, 662, 668, 688, 696, 721, 777, 797, 801, 818, 835, 837, 861, 923, 959, 988, 1003, 1015, 1023, 1053, 1073, 1073, 1088, 1183, 1198, 1208, 1341, 1356, 1409, 1410, 1435, 1477], "permittivity_that_each_adds": null, "other_optical_frequencies_cm-1": [40, 79, 117, 141, 185, 235, 282, 313, 412, 442, 521, 553, 668, 714, 767, 781, 974, 993, 1060, 1188, 1334, 1386], "highest_polar_longitudinal_frequency_cm-1": 1484}, "structure": {"cell": {"a": 9.973, "b": 8.668, "c": 8.098}, "sites": [["Sn", "4a", 0, 0.2233, 0], ["B", "4a", 0, 0.1804, 0.3765], ["B", "8b", 0.136, 0.359, 0.5698], ["B", "8b", 0.2347, 0.2423, 0.312], ["O", "4a", 0, 0.3157, 0.4905], ["O", "8b", 0.1146, 0.1769, 0.2684], ["O", "8b", 0.1515, 0.2759, 0.7227], ["O", "8b", 0.2436, 0.3249, 0.4549], ["F", "4a", 0, 0.0459, 0.4816], ["F", "8b", 0.134, 0.4811, 0.099]], "relaxed_in": "r²SCAN", "starting_structure": "a guess, made by putting other elements into another crystal's structure, and relaxing or resizing it with learned potentials"}, "ground_state": {"method": "r²SCAN", "program": "dft", "energy_above_hull_meV_per_atom": 0, "magnetic_order": "none"}, "notes_on_the_results": {"notes": ["The static permittivity is too unsure to count as a result. It rests on a polar vibration so soft, at 41 cm⁻¹, that a small error in the forces would change it by more than a fifth. As calculated, the static permittivity would be 40.1 along a, 7.96 along b and 13.8 along c, with a mean of 20.6. The polar vibrations' mean frequency, weighted by what each adds and taken over inverse squares, is only roughly 50 cm⁻¹.", "The lowest optical vibration's kinetic energy is 52% F and 39% O, and the highest one's 68% B and 31% O."]}, "run_times": {"this_property": ["r²SCAN DFPT Γ-point phonons, permittivity and Born charges with their ground state (32 atoms, 32 k-points, further k-points of its own for the field's response): 89 s on 16 vCPUs (Intel Xeon)."]}}